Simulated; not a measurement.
{"formula": "La2Si2O7", "space_group": "P1", "property": "surface energy and band edges", "of": {"face": "(2 1 0)", "terminations": ["half a plane of O, with O at 0.14 Å, O at 0.49 Å and O at 1.11 Å beneath it as cut", "O, with half a plane of O at 0.64 Å and O at 0.82 Å beneath it as cut"]}, "method": {"name": "r²SCAN on a slab", "program": "dft"}, "notes": ["The cut isn't flat, but goes round some atoms.", "The cut breaks 20.2 La–O (2.36 to 2.94 Å) bonds per nm², for the two new faces together.", "The slab's two sides differ, so its energy and stress are their means, and any pair of numbers is in the order of the terminations.", "The slab is bare and stoichiometric. A learned potential (PET-OMat) chose its cut.", "The remaining notes are on the crystal's structure and ground state.", "The gap in r²SCAN is typically 20 to 30% too narrow, by our tests."], "caution": "Some of these results are doubtful; see the notes after them.", "values": {"mean_surface_energy_J_per_m2": null, "ionisation_energy_eV": null, "electron_affinity_eV": null}, "structure": {"cell": {"a": 6.768, "b": 6.952, "c": 6.988, "alpha": 63.68, "beta": 88.03, "gamma": 88.82}, "sites": [["La", "1a", 0, 0, 0], ["La", "1a", 0.0624, 0.5271, 0.481], ["La", "1a", 0.3081, 0.003, 0.4921], ["La", "1a", 0.5745, 0.4412, 0.8538], ["Si", "1a", 0.1111, 0.4818, 0.9661], ["Si", "1a", 0.4614, 0.8725, 0.0539], ["Si", "1a", 0.5766, 0.4371, 0.3561], ["Si", "1a", 0.8082, 0.0183, 0.497], ["O", "1a", 0.0267, 0.6077, 0.0987], ["O", "1a", 0.2397, 0.6227, 0.7421], ["O", "1a", 0.2565, 0.2794, 0.0967], ["O", "1a", 0.3138, 0.9631, 0.857], ["O", "1a", 0.3205, 0.8202, 0.2652], ["O", "1a", 0.3667, 0.3552, 0.4779], ["O", "1a", 0.5556, 0.6257, 0.107], ["O", "1a", 0.6385, 0.0407, 0.01], ["O", "1a", 0.6437, 0.8488, 0.6441], ["O", "1a", 0.6755, 0.2317, 0.3233], ["O", "1a", 0.7085, 0.5079, 0.4982], ["O", "1a", 0.9316, 0.3906, 0.874], ["O", "1a", 0.9541, 0.9165, 0.3747], ["O", "1a", 0.9636, 0.1155, 0.6073]], "relaxed_in": "r²SCAN", "starting_structure": "a guess, made by putting other elements into another crystal's structure, and relaxing or resizing it with learned potentials", "slab": {"atoms": 132, "thickness_A": 17.9, "surface_cell": {"a": 6.99, "b": 14.18, "gamma": 85.7}}}, "ground_state": {"method": "r²SCAN", "program": "dft", "energy_above_hull_meV_per_atom": 18, "magnetic_order": "none"}, "notes_on_the_results": {"notes": ["As cut, the slab has an electric field inside, from a polar cut or from charge that passes between its sides, and it wasn't relaxed. Another termination of this face needn't have one. Such a field tilts a slab's levels, and makes its energy depend on its thickness. So its figures are unreliable, and none is given as a value.", "The remaining notes are on the crystal's structure and ground state.", "The crystal lies 18 meV per atom above another structure of this formula, in space group P4_1."], "on_the_method": {"known_error": "None applies, since it gives no value."}}, "run_times": {"this_property": ["The learned potential PET-OMat, first guess at the structure, which DFT may not use (22 atoms): 14 s on 4 vCPUs (Intel Xeon).", "The learned potential PET-OMat, screening and relaxations of candidate slabs, 6 runs (at most 128 atoms): from 2.4 min (1 face) to 8.4 min (13 faces) on 16 vCPUs (AMD EPYC), summing to 27 min.", "r²SCAN single point, 19 runs: from 9 s (22 atoms, 54 k-points) to 8.1 min (132 atoms, 32 k-points, cell with vacuum) on 16 vCPUs, summing to 44 min.", "r²SCAN single point, 5 runs (22 atoms): from 23 s to 26 s (both of those: 36 k-points) on 4 vCPUs (AMD EPYC), summing to 2.0 min.", "r²SCAN single point with band energies (22 atoms, 3×3×3 k-mesh, bands at 1 k-point): 20 s on 4 vCPUs (AMD EPYC).", "HSE06 single point with band energies (22 atoms, 3×3×3 k-mesh, bands at 2 k-points): 38 s on 16 vCPUs (AMD EPYC).", "Together these used 19 vCPU-hours.", "These runs were for 7 cuts of its faces together."]}}